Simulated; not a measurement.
{"formula": "Mo2AlSi3", "space_group": "P1", "property": "plasma frequency and Fermi velocity", "method": {"name": "r²SCAN", "program": "The DFT code and BoltzTraP2 26.3.1", "known_error": "In our tests on 28 metals, its plasma frequencies missed the measured ones by 13% in the median and were mostly too high, most of all in the magnets Fe and FeSn, at 1.7 and 2.6 times the measured."}, "notes": ["BoltzTraP2 interpolated the bands from 3530 irreducible k-points. The sums over the Fermi surface are at 300 K, without spin–orbit coupling. The plasma frequency is Drude's, unscreened. All electrons are taken to have one mean free path λ, which isn't calculated. Correlations that make electrons heavier are left out."], "values": {"plasma_frequency_eV": 2.39, "rms_fermi_velocity_1e5_m_per_s": 3.11, "resistivity_times_mean_free_path_1e-16_ohm_m2": 29.6, "lowest_plasma_frequency_eV": 1.94, "highest_plasma_frequency_eV": 3.06, "resistivity_times_mean_free_path_along_best_axis_1e-16_ohm_m2": 18.6, "resistivity_times_mean_free_path_along_worst_axis_1e-16_ohm_m2": 42.6}, "structure": {"cell": {"a": 4.665, "b": 4.674, "c": 13.067, "alpha": 90.03, "beta": 90.16, "gamma": 119.89}, "sites": [["Mo", "1a", 0, 0, 0], ["Mo", "1a", 0.0012, 0.0063, 0.5061], ["Mo", "1a", 0.4963, 0.4967, 0.8423], ["Mo", "1a", 0.4989, 0.4986, 0.3431], ["Mo", "1a", 0.9958, 0.502, 0.6728], ["Mo", "1a", 0.9958, 0.4979, 0.1662], ["Al", "1a", 0.1732, 0.8373, 0.336], ["Al", "1a", 0.6589, 0.8382, 0.6727], ["Al", "1a", 0.6612, 0.8374, 0.1736], ["Si", "1a", 0.1755, 0.8392, 0.836], ["Si", "1a", 0.3317, 0.1687, 0.1714], ["Si", "1a", 0.3339, 0.1709, 0.6714], ["Si", "1a", 0.3375, 0.6812, 0.0045], ["Si", "1a", 0.3367, 0.6828, 0.5052], ["Si", "1a", 0.656, 0.3193, 0.0066], ["Si", "1a", 0.6615, 0.3246, 0.5056], ["Si", "1a", 0.8203, 0.1656, 0.839], ["Si", "1a", 0.8296, 0.1698, 0.339]], "relaxed_in": "r²SCAN", "starting_structure": "a guess, made by putting other elements into another crystal's structure, and relaxing or resizing it with learned potentials"}, "ground_state": {"method": "r²SCAN", "program": "dft", "energy_above_hull_meV_per_atom": 0, "magnetic_order": "none"}, "notes_on_the_results": {"notes": ["The plasma frequency is 3.06 eV along c, 1.99 at 19° from a and 1.94 at 19° from the normal to the ac plane, with a root mean square of 2.39. On their own k-mesh, these sums have 0.31 states per eV and atom at the Fermi level.", "The resistivity times λ is 18.6 × 10⁻¹⁶ Ω m² along c, 41.7 at 18° from a and 42.6 at 18° from the normal to the ac plane, with a harmonic mean of 29.6."]}, "run_times": {"this_property": ["r²SCAN single point with band energies, 9 runs (18 atoms, 216 k-points): from 29 s (bands at 152 k-points) to 84 s (bands at 1,204 k-points) on 16 vCPUs (AMD EPYC), summing to 8.8 min.", "BoltzTraP2, band interpolation and Boltzmann transport, 3 runs (18 atoms, 5 bands): from 3 s (152 irreducible k-points) to 8 s (1,204 irreducible k-points) on 4 vCPUs (Intel Xeon), summing to 15 s.", "BoltzTraP2, band interpolation and Boltzmann transport (18 atoms, 5 bands, 3,530 irreducible k-points): 36 s on 32 vCPUs (AMD EPYC).", "Together these used 2.7 vCPU-hours."]}}